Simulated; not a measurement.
{"formula": "Cm2SiI2", "space_group": "P-3m1", "property": "Bader charges", "method": {"name": "r²SCAN+rVV10, with Bader's analysis of the density", "program": "our DFT code", "known_error": "In our tests on over 100 crystals, our DFT code's and VASP's mean charges of an element differed by 0.01 e in the median, and by about 0.3 e at most, in perchlorates, where our DFT code's match a calculation with all the electrons."}, "notes": ["A Bader charge is not an oxidation state: in a salt it's usually smaller, and in an alloy it also counts how the atoms share the space.", "Our own script averages the atoms' charges, and gives any maximum of the density on a bond between two like atoms of a non-metal or metalloid to those atoms.", "Electrons between the atoms, as in an electride, count as an atom's unless the density has a maximum there.", "The values leave out spin–orbit coupling.", "The remaining notes are on the crystal's structure and ground state.", "Nearly all the compounds of Cm from which the hull is built are copies of like elements' compounds, so a missing competing phase is likelier than usual.", "Without a U, r²SCAN+rVV10 can turn an insulating oxide or halide with moments into a metal."], "caution": "The crystal's structure or ground state is in some doubt; see the notes after the results.", "values": {"mean_charges_e": {"Cm": 1.52, "Si": -1.76, "I": -0.64}, "mean_basin_volumes_Å3": {"Cm": 22.1, "Si": 31.9, "I": 45.9}}, "structure": {"cell": {"a": 4.259, "c": 10.719}, "sites": [["Cm", "2d", "1/3", "2/3", 0.1488], ["Si", "1a", 0, 0, 0], ["I", "2d", "1/3", "2/3", 0.6608]], "relaxed_in": "r²SCAN+rVV10", "starting_structure": "a guess, made by putting other elements into another crystal's structure, with its cell estimated from like compounds, by learned potentials and a fit to DFT's volumes"}, "ground_state": {"method": "r²SCAN+rVV10", "program": "our DFT code", "energy_above_hull_meV_per_atom": 0, "magnetic_order": "ferromagnetic", "kind_of_order_is_decided_in_this_method": false}, "notes_on_the_results": {"notes": ["The remaining notes are on the crystal's structure and ground state.", "The magnetic order is undecided, since the lowest states are too close to rank with confidence.", "r²SCAN+rVV10 can choose the wrong magnetic order in a metal."]}, "run_times": {"this_property": ["Our DFT code, r²SCAN+rVV10 single point with Bader charges (5 atoms, 576 k-points, spin-polarised): 2.8 min on 4 vCPUs (Intel Xeon)."]}}